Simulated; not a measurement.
{"film": "amorphous In–Ti oxide (In:Ti = 5:1)", "defect": "an oxygen vacancy", "series": "Oxygen vacancies in amorphous In–Ti oxide (In:Ti = 5:1), from site to site", "method": "Plane-wave PAW DFT in our DFT code, at the one k-point (¼, ¼, ¼) and at the film's own fixed lattice. r²SCAN found the structures, with the middle of a smooth cutoff at 330 eV in the searches and then at 540 eV. HSE06, DD-PBE0 and HISS are single points at those structures, at 510 eV. DD-PBE0 has 1/ε∞ = 0.24 of exact exchange, by the film's calculated ε∞, and HISS is a double range-separated hybrid. An even number of electrons was relaxed without spin, and then tested for a lower magnetic state in r²SCAN, but in the hybrids' single points only at saddles with a narrow gap, and where Ti has about a fifth or more of r²SCAN's highest filled level. \"HSE06, relaxed\" is no single point, but has each structure converged again in HSE06. At each charge DFT relaxed starting structures about the site, and for a full shell that stayed there a learned potential proposed more. The lowest form at the site was taken, which needn't be the lowest in the cell. Where hops were searched, it then settled, step by step, into any lower minimum that it reaches with its electrons kept, either over less than 0.2 eV or, if that minimum is no hop away, by a way no higher than its lowest hop. Values are for the settled form unless they say otherwise. No search was made for single electrons on one or two Ti ions, which r²SCAN may not hold. A vacancy lies at that O site of the perfect film which is left over when all O are matched to those by the least movement, so it can move while trapped electrons stay on some of the same metals. An ionised one often settles at another site, and its main level then includes that move. Annealing, which wasn't done, would let an ionised one find lower sites and the glass close up further about it, and so raise its levels. Where no other start held two electrons, some moved metals or an O by 1 to 3 Å to make room for them, and how fast such a form arises is unknown. A hop moves an O or H by over 1.5 Å to another site, or changes what an H is bonded to. It keeps any trapped electrons at every minimum and saddle on its way, and in r²SCAN has a barrier back of at least 0.15 eV. Its barrier is r²SCAN's highest saddle over the start, with no zero-point energy or correction for images. Where it has several, those within 0.1 eV of that one were tested too, and some lower ones, as where its prefactor is large. Its rate adds the waiting time over any of them that lengthens the wait by a quarter or more in some method. An untested one may still be the slowest. A rate is along that one way, and counts no time in any minimum but the start. A hop's end may fall further. A single hop may be undone, so these aren't the activation energies of diffusion. Climbing-image nudged elastic bands (NEBs) ran towards the likeliest neighbouring minima. A saddle was sought at each hump, and any that converged was relaxed down both sides, until saddles, or NEBs with no hump, joined the two ends, or a few rounds had run. The lowest hops found are given, with each sort of end in turn. Rates are from harmonic transition-state theory with quantum modes and no thermal expansion, times Skodje and Truhlar's tunnelling factor for a parabolic barrier. A prefactor is one saddle's rate divided by exp(−barrier/kT), so it includes the zero-point energy, which the barrier leaves out. Every method's rate has r²SCAN's prefactor, in which any other mode within 15 cm⁻¹ of zero counts as 15. The modes are the whole cell's, at the lower cutoff. Structures and charges are r²SCAN's. A metal counts as bonded to O and to H within 2.65 and 2.45 Å for In and 2.55 and 2.3 Å for Ti. A bond to O is broken or made if it passes that by 0.15 Å on both sides. Coordinates are in Å from the O, the vacant site, the H or the middle of two H.", "film's_making": "The film is modelled by 6 cubic and periodic cells of 155 atoms, with no surface and no hydrogen of their own. They're fully oxidised (In at +3, Ti at +4), so no cation dopes them, and they have no carriers. A learned potential cooled each from a melt, at 30 K/ps from 1,900 to 700 K, at no pressure. Its cations began mixed at random, and cells so small can't show whether they would separate. 1 more of this film's cells was dropped for beginning to crystallise. r²SCAN relaxed the cells to zero pressure, though a cube keeps a shear stress, mostly of 1 to 2 GPa, and aged them: it put a vacancy (neutral, and +2) or a proton at each O, or a hydride beside each metal atom, relaxed, undid that and relaxed again, and kept forms that were over 0.04 eV lower with no O–O or metal–metal bond. A wider search can still find lower ones. A sputtered or ALD film isn't made so, and its structure may differ.", "known_errors": "A random sample of defects was repeated, across some tens of amorphous oxides of In or Sn with various other cations. At the same structures, 55 r²SCAN barriers differed in VASP by 0.04 eV (root mean square; 5% of their mean). Against the RPA at the same structures, 227 barriers differed by 14% of their mean in r²SCAN, 8% in HSE06, 7% in DD-PBE0 and 18% in HISS (root mean squares). On average r²SCAN's were 7% lower, and HISS's 7% higher. The following tests are of the same methods in amorphous In–Ga–Zn oxides, and not in this film. At 34 sites r²SCAN's search was repeated with twice the effort and another seed. Of their 50 lowest barriers, 37 stayed within 0.05 eV. The rest moved by a median of 24%, and three several-fold, mostly as the defect began in another form. At the full cutoff and with opposite finite differences, 12 hops' r²SCAN prefactors moved by 0.08 of a decade (root mean square; 20%), but the harmonic approximation itself wasn't tested. Converged again in cells eight times as large, in r²SCAN at the lower cutoff, 61 barriers moved by 0.10 eV (root mean square; 12% of their mean), and most where the defect rearranges the film widely. Nine more had saddles whose filled level lay over r²SCAN's conduction edge or within 0.3 eV of it, and at least four of those ionised. Even with their electrons kept at the defect, the nine fell by 25% on average (17% in HSE06 at those structures), and two by over 75%. ", "lab_check": "Nothing that this method gives for defects in this film has been checked against measurements. Against six measured amorphous oxides with Sn or Mg, HSE06's gaps were on average 31% too narrow, and HISS's and DD-PBE0's 12 and 15% off (root mean squares). What follows is of the same method in oxides of In, Ga and Zn alone. We found no measured barrier or rate that is known to be this defect's, so these values are unchecked. Models of films' anneals and transistors' drift that were built on like calculations have missed their tests against measurements.", "cell": {"atoms": "In50 Ti10 O95", "side_Å": 12.55, "film's_density_g/cm³": 6.37}, "site": "cell 3, site 78 (In3Ti), an O that was chosen at random, apart from its cell's others", "charges": [{"charge": "+2", "start": {"vacant_O_site_in_the_perfect_film,_which_isn't_the_chosen_one": {"its_metals_(and_how_many_O_each_has)": "Ti at 1.77 Å (6 O), In at 2.24 Å (6 O), In at 2.41 Å (6 O)", "Bader_charge_e": -1.19, "electron's_potential_energy_over_the_mean_at_O_eV": 0.19}}, "search": "18 relaxations at neighbouring places, 38 NEBs and 41 saddles", "hops": [{"hop": "the vacancy moves", "saddles_on_the_way": 1, "film's_change": {"furthest_move": "O by 2.67 Å", "move_over_0.5_Å": "2 O and 1 In", "bonds_broken": "5 In–O", "bonds_made": "4 In–O and 1 Ti–O"}, "saddle": {"its_unstable_mode_moves_most": "O", "moving_O's_metals": "Ti at 1.71 Å (5 O), In at 2.15 Å (6 O)", "atoms_within_3.5_Å_of_the_moving_O_xyz": "O 0.00 0.00 0.00; Ti -1.65 0.40 0.24; In 1.92 0.78 -0.58; O 1.69 -1.00 -1.60; O -1.79 -0.72 1.93; In 1.31 -2.54 -0.29; O -2.00 0.78 -1.93; O 0.78 2.24 -1.67; O 0.13 1.04 2.76; O 1.35 -1.99 1.75; O -2.06 2.19 0.28; O 3.00 0.34 1.25; In -0.06 -1.05 3.16; O 1.85 2.75 0.60; In -0.17 3.37 -0.03; O -3.44 -0.36 0.08", "imaginary_wavenumber_cm⁻¹": 51}, "end": {"metals_about_the_emptied_site": "In4"}, "end_over_the_start_eV": {"r²SCAN": -0.24, "HSE06": -0.1, "DD-PBE0": -0.11, "HISS": 0.06, "HSE06, relaxed": -0.1}, "barrier_eV": {"r²SCAN": 0.41, "HSE06": 0.4, "DD-PBE0": 0.39, "HISS": 0.44, "HSE06, relaxed": 0.38}, "barrier's_range_across_methods": {"eV": 0.06, "percent_of_their_mean": 15}, "repeats": [{"method": "Exact exchange with RPA correlation in our DFT code, on r²SCAN's orbitals, with a screening cutoff of 200 eV and at the same k-point and structures. The program warns of so coarse a mesh, but in one InGaZnO₄ cell a 2×2×2 one moved a level and two barriers by under 0.01 eV (about 1% of a barrier).", "barrier_eV": 0.39}], "zero-point_change_eV": -0.02, "rates": {"100 °C": {"prefactor_THz": 43.0, "log10_of_the_rate_per_second": {"r²SCAN": 8.1, "HSE06": 8.3, "DD-PBE0": 8.4, "HISS": 7.7, "HSE06, relaxed": 8.5}, "range_in_decades": 0.8}, "250 °C": {"prefactor_THz": 46.0, "log10_of_the_rate_per_second": {"r²SCAN": 9.7, "HSE06": 9.8, "DD-PBE0": 9.9, "HISS": 9.4, "HSE06, relaxed": 10.0}, "range_in_decades": 0.6}, "400 °C": {"prefactor_THz": 47.0, "log10_of_the_rate_per_second": {"r²SCAN": 10.6, "HSE06": 10.7, "DD-PBE0": 10.7, "HISS": 10.4, "HSE06, relaxed": 10.8}, "range_in_decades": 0.5}}}, {"hop": "the vacancy moves", "saddles_on_the_way": 2, "film's_change": {"furthest_move": "O by 2.86 Å", "move_over_0.5_Å": "2 O and 1 Ti", "bonds_broken": "4 In–O", "bonds_made": "3 In–O"}, "saddle": {"its_unstable_mode_moves_most": "O", "moving_O's_metals": "Ti at 1.85 Å (5 O), In at 2.09 Å (5 O), In at 2.18 Å (6 O)", "atoms_within_3.5_Å_of_the_moving_O_xyz": "O 0.00 0.00 0.00; Ti 1.56 -0.97 -0.14; In -1.36 -0.12 1.58; In -0.89 0.68 -1.87; O -2.53 0.45 -0.07; O 1.08 -0.06 -2.33; O 1.32 -1.86 1.54; O 3.01 0.08 -0.06; O -0.40 1.40 2.68; O 1.61 -2.46 -1.12; O -1.45 2.71 -1.56; In -1.54 -2.56 -1.75", "imaginary_wavenumber_cm⁻¹": 49}, "end": {"metals_about_the_emptied_site": "In3Ti"}, "end_over_the_start_eV": {"r²SCAN": 0.08, "HSE06": 0.0, "DD-PBE0": 0.01, "HISS": -0.05, "HSE06, relaxed": 0.01}, "barrier_eV": {"r²SCAN": 0.42, "HSE06": 0.29, "DD-PBE0": 0.3, "HISS": 0.23, "HSE06, relaxed": 0.29}, "barrier's_range_across_methods": {"eV": 0.18, "percent_of_their_mean": 60}, "zero-point_change_eV": 0.03, "rates": {"100 °C": {"prefactor_THz": 3.0, "log10_of_the_rate_per_second": {"r²SCAN": 6.9, "HSE06": 8.6, "DD-PBE0": 8.5, "HISS": 9.3, "HSE06, relaxed": 8.6}, "range_in_decades": 2.4}, "250 °C": {"prefactor_THz": 3.8, "log10_of_the_rate_per_second": {"r²SCAN": 8.6, "HSE06": 9.8, "DD-PBE0": 9.7, "HISS": 10.3, "HSE06, relaxed": 9.8}, "range_in_decades": 1.7}, "400 °C": {"prefactor_THz": 4.2, "log10_of_the_rate_per_second": {"r²SCAN": 9.5, "HSE06": 10.5, "DD-PBE0": 10.4, "HISS": 10.9, "HSE06, relaxed": 10.5}, "range_in_decades": 1.4}}}, {"hop": "the vacancy moves", "saddles_on_the_way": 2, "at_the_highest": "a rearrangement on the way", "film's_change": {"furthest_move": "O by 2.44 Å", "move_over_0.5_Å": "3 O and 1 Ti", "bonds_broken": "2 In–O and 2 Ti–O", "bonds_made": "4 In–O and 1 Ti–O"}, "saddle": {"its_unstable_mode_moves_most": "O", "moving_O's_metals": "In at 2.05 Å (5 O), In at 2.05 Å (5 O)", "atoms_within_3.5_Å_of_the_moving_O_xyz": "O 0.00 0.00 0.00; In 2.01 0.35 -0.18; In -0.97 -0.91 -1.56; O -2.35 -1.21 0.10; In -2.25 0.62 1.56; O 0.35 0.15 -2.96; O 2.17 0.98 1.84; O -0.91 2.28 1.93; O 1.68 -2.03 -1.88; O 2.13 2.01 -1.46; O 2.81 -1.46 0.86; O 0.44 -2.83 1.78; O -2.23 0.62 -2.47; In 1.63 -3.02 0.03; O -2.61 2.33 0.11", "imaginary_wavenumber_cm⁻¹": 51}, "end": {"metals_about_the_emptied_site": "In2Ti2"}, "end_over_the_start_eV": {"r²SCAN": -0.71, "HSE06": -0.78, "DD-PBE0": -0.78, "HISS": -0.81, "HSE06, relaxed": -0.8}, "barrier_eV": {"r²SCAN": 0.53, "HSE06": 0.6, "DD-PBE0": 0.59, "HISS": 0.68}, "barrier's_range_across_methods": {"eV": 0.15, "percent_of_their_mean": 26}, "zero-point_change_eV": -0.04, "other_saddles_that_slow_it": [{"over_r²SCAN's_highest_eV": {"r²SCAN": -0.02, "HSE06": 0.07, "DD-PBE0": 0.06, "HISS": 0.13}, "imaginary_wavenumber_cm⁻¹": 56, "zero-point_change_eV": -0.08, "prefactor_THz": {"100 °C": 280.0, "250 °C": 210.0, "400 °C": 190.0}}], "rates": {"100 °C": {"prefactor_THz": 47.0, "log10_of_the_rate_per_second": {"r²SCAN": 6.5, "HSE06": 5.2, "DD-PBE0": 5.4, "HISS": 3.4}, "range_in_decades": 3.1}, "250 °C": {"prefactor_THz": 42.0, "log10_of_the_rate_per_second": {"r²SCAN": 8.5, "HSE06": 7.6, "DD-PBE0": 7.7, "HISS": 6.4}, "range_in_decades": 2.1}, "400 °C": {"prefactor_THz": 40.0, "log10_of_the_rate_per_second": {"r²SCAN": 9.6, "HSE06": 8.9, "DD-PBE0": 9.0, "HISS": 8.0}, "range_in_decades": 1.6}}, "notes": ["At the saddle, relaxing in HSE06 led to another structure, with a move of 0.7 Å, so that has no value.", "Its rates count the other saddle given too, while the barrier and the prefactor beside them are those of r²SCAN's highest alone. A height over it is from single points at both saddles, as the search left them, with spin tested only at a narrow gap."]}]}], "note_on_the_runs": "A run of rough relaxations has up to four, with the time of all and the steps of the longest.", "run_times": ["rough r²SCAN relaxations of a search, in our DFT code, 6 runs (154 atoms): 254 to 923 s each on 4 vCPUs (AMD EPYC, Intel Xeon).", "rough r²SCAN bands, with their saddles and descents, in our DFT code, 38 runs (154 atoms): 282 to 2,725 s each on 4 vCPUs (AMD EPYC, Intel Xeon).", "r²SCAN saddle search and single point, in our DFT code, 3 runs (154 atoms): 471 to 1,043 s each on 8 vCPUs (Intel Xeon).", "single points in HSE06, DD-PBE0, HISS, with the search for lower states, in our DFT code, 6 runs (154 atoms): 40 to 98 s each on one H100.", "HSE06 saddle search and single point, in our DFT code, 3 runs (154 atoms): 40 to 103 s each on one H100.", "r²SCAN relaxation and single point, in our DFT code, 3 runs (154 atoms): 285 to 881 s each on 8 vCPUs (AMD EPYC, Intel Xeon).", "HSE06 relaxation and single point, in our DFT code, 3 runs (154 atoms): 23 to 43 s each on one H100.", "the whole cell's rough r²SCAN force constants, by finite differences, in our DFT code, 5 runs (154 atoms): 138 to 240 s each on one H100.", "single point with r²SCAN, then the RPA, in our DFT code, 2 runs (154 atoms): 80 to 81 s each on one H100.", "single points in r²SCAN, HSE06, DD-PBE0, HISS, with the search for lower states, in our DFT code, 2 runs (154 atoms): 44 to 56 s each on one H100."]}